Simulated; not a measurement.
{"solid": "W2C", "about": "A crystal that was tested as a rival to conductors in their atomic layer deposition. It may be unstable, or no solid at these temperatures. It was relaxed from a database's structure, with no shaking. No other forms were searched, so this needn't be the lowest or the usual one.", "method": "Plane-wave PAW DFT, with no Hubbard U or spin–orbit coupling. rev-vdW-DF2 made the structures, and the other functionals are single points on those. Each energy had a search for lower electronic states, and is extrapolated to no smearing. optB88-vdW is close kin to rev-vdW-DF2, so their agreement shows little, and RPBE has no dispersion, which leaves layered and molecular crystals strained or unbound. Every functional's thermal terms come from rev-vdW-DF2's harmonic phonons (by phonopy), at a fixed volume, with no electronic, magnetic or configurational entropy. Melting, sublimation and other changes of phase are ignored.", "lab_check": "This sort of solid hasn't been checked against measurements here.", "formation_in_eV_an_atom": {"from": "solid W and graphite", "static_energy": {"rev-vdW-DF2": -0.066, "r²SCAN+rVV10": -0.021, "optB88-vdW": -0.045, "RPBE": -0.015}, "agreement_on_that": "The methods agree on the sign, and range over 0.05 eV an atom, or 139% of their mean.", "enthalpy_at_298_K": {"rev-vdW-DF2": -0.082, "r²SCAN+rVV10": -0.036, "optB88-vdW": -0.061, "RPBE": -0.03}, "free_energy_at_200_°C": {"rev-vdW-DF2": -0.089, "r²SCAN+rVV10": -0.044, "optB88-vdW": -0.068, "RPBE": -0.038}, "free_energy_at_300_°C": {"rev-vdW-DF2": -0.092, "r²SCAN+rVV10": -0.046, "optB88-vdW": -0.071, "RPBE": -0.04}, "free_energy_at_400_°C": {"rev-vdW-DF2": -0.094, "r²SCAN+rVV10": -0.049, "optB88-vdW": -0.073, "RPBE": -0.043}}, "in_rev-vdW-DF2": {"space_group": "Pbcn (60)", "volume_in_Å³_an_atom": 12.51, "shortest_distances_in_Å": {"C–C": 2.997, "C–W": 2.11, "W–W": 2.875}, "structure": {"cell": {"a_Å": 4.736, "b_Å": 6.078, "c_Å": 5.214, "alpha": 90.0, "beta": 90.0, "gamma": 90.0}, "fractional_positions": "W 0.2435 0.1229 0.5810; W 0.7435 0.3771 0.4190; W 0.2565 0.3771 0.0810; W 0.7565 0.1229 0.9190; W 0.2435 0.8771 0.0810; W 0.7435 0.6229 0.9190; W 0.2565 0.6229 0.5810; W 0.7565 0.8771 0.4190; C 0.5000 0.1216 0.2500; C 0.0000 0.3784 0.7500; C 0.5000 0.8784 0.7500; C 0.0000 0.6216 0.2500"}, "phonons": {"atoms_in_the_supercell": 48, "highest_in_cm⁻¹_with_no_LO–TO_splitting": 736, "zero_point_energy_in_eV_an_atom": 0.059, "entropy_at_298_K_in_J/K_a_mole_of_formula_units": 76.7}}, "run_times": ["rev-vdW-DF2 relaxation of a crystal (12 atoms): 13 s on 16 vCPUs (AMD EPYC).", "rev-vdW-DF2 single point, with a search for lower electronic states (12 atoms): 23 s on 16 vCPUs (AMD EPYC).", "r²SCAN+rVV10 single point, with a search for lower electronic states (12 atoms): 33 s on 16 vCPUs (AMD EPYC).", "optB88-vdW single point, with a search for lower electronic states (12 atoms): 32 s on 16 vCPUs (AMD EPYC).", "RPBE single point, with a search for lower electronic states (12 atoms): 21 s on 16 vCPUs (AMD EPYC).", "rev-vdW-DF2 forces for phonopy's finite displacements, in the DFT code (48 atoms): 98 s on 16 vCPUs (AMD EPYC)."]}